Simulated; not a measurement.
{"formula": "CsMoSbO6", "space_group": "Ima2", "property": "Bader charges", "method": {"name": "r²SCAN, with Bader's analysis of the density", "program": "our DFT code", "known_error": "In our tests on over 100 crystals, our DFT code's and VASP's mean charges of an element differed by 0.01 e in the median, and by about 0.3 e at most, in perchlorates, where our DFT code's match a calculation with all the electrons."}, "notes": ["Sites are numbered by element in the order of the structure's list, and are given only where an element's atoms differ by 0.05 e or more.", "A Bader charge is not an oxidation state: in a salt it's usually smaller, and in an alloy it also counts how the atoms share the space.", "Our own script averages the atoms' charges, and gives any maximum of the density on a bond between two like atoms of a non-metal or metalloid to those atoms.", "The values leave out spin–orbit coupling.", "The remaining notes are on the crystal's structure and ground state.", "The gap in r²SCAN is typically 20 to 30% too narrow, by our tests."], "values": {"mean_charges_e": {"Cs": 0.92, "Mo": 2.88, "Sb": 3.15, "O": -1.16}, "charges_of_unlike_sites_e": {"O1": -1.28, "O2": -0.99, "O3": -1.17, "O4": -1.18}, "mean_basin_volumes_Å3": {"Cs": 35.4, "Mo": 8.7, "Sb": 8.7, "O": 14.3}}, "structure": {"cell": {"a": 7.192, "b": 10.185, "c": 7.553}, "sites": [["Cs", "4b", 0.25, 0.1291, 0], ["Mo", "4b", 0.25, 0.7381, 0.2644], ["Sb", "4a", 0, 0, 0.4785], ["O", "4b", 0.25, 0.0745, 0.4772], ["O", "4b", 0.25, 0.6802, 0.481], ["O", "8c", 0.0651, 0.6279, 0.167], ["O", "8c", 0.0649, 0.6307, 0.7937]], "relaxed_in": "r²SCAN", "starting_structure": "a guess, made by putting other elements into another crystal's structure, and relaxing or resizing it with learned potentials"}, "ground_state": {"method": "r²SCAN", "program": "our DFT code", "energy_above_hull_meV_per_atom": 0, "magnetic_order": "none"}, "run_times": {"this_property": ["Our DFT code, r²SCAN single point with Bader charges (18 atoms, 144 k-points): 28 s on 4 vCPUs (AMD EPYC)."]}}